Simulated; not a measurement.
{"material": "Fd-3m CoAl₂O₄(110) on Pnma LaGaO₃(100)", "family": "junctions of semiconductors and insulators", "design": {"substrate": "LaGaO3", "film": "CoAl2O4", "fit": 1}, "method": "One abrupt interface between two stoichiometric slabs in vacuum, at 0 K, with the film strained to the substrate. Indices are on the axes of each space group's standard setting. Each crystal was relaxed beforehand in r²SCAN+rVV10 in VASP. The learned potential PET-MAD ranked its faces and endings, and with D3 chose the arrangement, and but for magnetic metals and some other magnets set the film's thinning and inner displacements and each slab's far face, which DFT holds as they are. r²SCAN+rVV10 in our DFT code (PAW, 480 eV, dipole correction) relaxed up to 6 Å on each side of the interface, and the same atoms of each slab alone, for up to three pairs of endings. The values are those of the pair with the highest work of separation less the cost of its two cuts, which is the potential's less what the bare slabs gain in DFT. Band edges are those of the unstrained bulk crystals in HSE06, plus any spin–orbit shift from r²SCAN in VASP, lined up by the atoms' potentials in each slab's middle, and followed to the interface along any field there.", "check_against_measurements": {"summary": "The valence offsets were compared with published measurements on 103 pairs, whatever face was measured, and the conduction offsets on 40, many of them derived from measured gaps. They were 0.91 and 0.93 eV off (root mean square). Half of the valence offsets were within 0.38 eV, but 19 missed by over 1 eV, and the worst by 3.9 eV. Sorted afterwards, those with a face that is said to be made neutral by a partly filled plane, or with a warning of a field, did no better than predicting no change, and those with a gap of over 6 eV were about 1.2 eV off. The work and the dipole are unchecked. About a fifth of the library was added after this comparison: most of its magnets, ordered alloys and semimetals, every crystal of over 24 atoms, and those with Pr, Nd or a noble gas.", "properties": {"valence offset": {"bar": "missed, with a mean error in a change of 0.92 eV, against a bar of 0.35 and 1.76 for predicting no change", "least_change_taken_as_resolved": "0.95 eV"}, "conduction offset": {"bar": "missed, with a mean error in a change of 0.70 eV, against a bar of 0.35 and 1.42 for predicting no change", "least_change_taken_as_resolved": "0.95 eV"}}}, "known_limit": "Our DFT code often warns that a k-mesh, which is shifted off Γ, lacks the crystal's symmetry. For 107 bulk crystals with that warning, the HSE06 gaps were within 0.1 eV of VASP's. Its effect on the slabs is untested.", "warnings": ["HSE06 can miss a magnet's gap by over 1 eV. It makes those of iron(III)'s and chromium(III)'s oxides too wide, and those of manganese(II)'s compounds too narrow.", "Nothing tests how far the two crystals would react in time, or whether this interface could be grown. Other faces, endings or oxygen contents can give very different values."], "caution": "Some of these results are doubtful; see the notes after them.", "substrate": {"formula": "LaGaO3", "space_group": "Pnma", "lattice_lengths_A": [5.491, 7.771, 5.51], "face": "(100)", "cells_in_the_ending": 1, "outer_planes_before_relaxing": "O₂, La₂Ga₂O₂ at 1.2 Å, O₄ at 2.6 Å (the cut goes through a plane of O₄, and leaves it partly filled, with O₂)", "on_the_relaxed_bare_face": "each element's outermost atom lies at a depth of 0.0 Å for O, 0.8 Å for La and 1.0 Å for Ga", "hse06_gap_eV": 5.5, "r2scan_rvv10_gap_without_spin_orbit_coupling_eV": 4.46, "spin_orbit_coupling_included": true, "bare_ionisation_energy_eV": 7.53, "bare_electron_affinity_eV": 2.03}, "film": {"formula": "CoAl2O4", "space_group": "Fd-3m", "lattice_lengths_A": [8.068, 8.068, 8.068], "face": "(110)", "cells_in_the_ending": 1, "outer_planes_before_relaxing": "AlO, O at 0.3 Å, Co₂Al₂O₄ at 1.6 Å, Al₂O₂ at 2.9 Å (the cut goes through a plane of Al₂O₂, and leaves it partly filled, with AlO)", "on_the_relaxed_bare_face": "each element's outermost atom lies at a depth of 0.0 Å for O, 0.4 Å for Al and 1.2 Å for Co", "space_group_note": "The group is that without the spins. The cell was relaxed in a magnetic order of lower symmetry.", "note": "The lattice lengths are the unstrained crystal's, and the bare levels the strained film's.", "hse06_gap_eV": 5.09, "r2scan_rvv10_gap_without_spin_orbit_coupling_eV": 2.26, "spin_orbit_coupling_included": false, "bare_ionisation_energy_eV": 6.59, "bare_electron_affinity_eV": 1.5}, "fit": "1 cell of CoAl₂O₄(110) on 1 of LaGaO₃(100), with [1-10] along [001], in 42.8 Å² and 168 atoms; the film is strained by −3.4% and −3.7% in the plane and +2.7% along its normal", "values": {"valence_offset_eV": 1.68, "conduction_offset_eV": 1.27, "work_of_separation_J_per_m2": 3.15, "shortest_distance_across_A": 1.82, "interface_dipole_eV": 0.74, "alignment": "staggered (type II), with the lower conduction edge in LaGaO₃ and the higher valence edge in CoAl₂O₄"}, "standard_errors": {"valence_offset_eV": 0.03, "conduction_offset_eV": 0.03, "interface_dipole_eV": 0.01}, "definitions": {"valence_offset_eV": "The film's valence edge less the substrate's.", "conduction_offset_eV": "The film's conduction edge less the substrate's.", "work_of_separation_J_per_m2": "The energy to part the interface into two relaxed slabs, with the film still strained.", "shortest_distance_across_A": "The shortest distance between an atom of the substrate and one of the film.", "interface_dipole_eV": "How far joining raises the film's levels against the substrate's, from where a common vacuum level puts them.", "standard_errors": "Rough allowances for tied endings, a field in a slab, charge in r²SCAN's bands or a semimetal's gap on the k-mesh. They aren't statistical, and leave out the method's own error."}, "search": ["the learned potential PET-MAD, with D3's dispersion, relaxed 30 placings of 2 pairs of endings, and has a work of separation of 3.26 J/m² for this one", "LaGaO₃ ends, before relaxing and in one cell of its face, in O₂, La₂Ga₂O₂ at 1.2 Å, O₄ at 2.6 Å (the cut goes through a plane of O₄, and leaves it partly filled, with O₂)", "CoAl₂O₄ ends, before relaxing and in one cell of its face, in AlO, O at 0.3 Å, Co₂Al₂O₄ at 1.6 Å, Al₂O₂ at 2.9 Å (the cut goes through a plane of Al₂O₂, and leaves it partly filled, with AlO)", "the potential has no spin, and was given Zn in place of Co"], "other_endings": ["in the same DFT with LaGaO₃ ending in O₂, La₂Ga₂O₂ at 1.5 Å, O₄ at 2.9 Å (the cut goes through a plane of O₄, and leaves it partly filled, with O₂), which ranks 0.03 J/m² behind: valence offset +1.62 eV, conduction offset +1.20 eV, dipole +0.76 eV and work of separation 3.15 J/m², with a bare ionisation energy of 7.44 eV for LaGaO₃ and Al–O nearest across (its joined cell's furthest atom, of O, moved 2.07 Å; less sure, for states deep in a bare slab's gap, a rearranged joined cell, a rearranged bare slab and the start of a reaction or of mixing)", "another pair of endings ties with the first, in this ranking or in the potential's alone, so its values could have come first"], "bonding": "shortest distance across 1.82 Å (Al–O, the film's atom first); contacts within 1.17 times their covalent radii and 0.7 Å of both atoms' shortest: Al–O 7.0 per nm² at 1.82–1.94 Å, O–Ga 4.7 per nm² at 1.90 Å, Co–O 2.3 per nm² at 1.97 Å, O–La 4.7 per nm² at 2.44–2.86 Å", "magnetism": ["bulk CoAl₂O₄ is antiferromagnetic, with 2.6 µB on Co, which came lowest from 2 collinear starts in VASP's r²SCAN before it was relaxed, by 16 meV for each magnetic atom; longer and non-collinear orders weren't tried, and the real crystal's may differ", "in our DFT code's spheres, which differ from VASP's, its magnetic atoms nearest the interface have 2.3 to 2.4 µB on Co, against 2.4 µB on Co at the bare face; inside the slab they have 2.4 µB on Co", "CoAl₂O₄'s cells are counted as magnetic ones, and its slab's moments needn't cancel", "with spins started as in the bulk, the joined cell has 0.0 µB, and its parts 0.0"], "moments_of_the_structures_atoms_bohr_magnetons": [-0.0, -0.0, -0.0, 0.0, -0.0, -0.0, -0.0, 0.0, -0.0, -0.0, -0.0, -0.0, 0.0, -0.0, -0.0, 0.0, 0.0, -0.0, -0.0, 0.0, 0.0, -0.0, 0.0, 0.0, -0.0, 0.0, 0.0, 0.0, -0.0, 0.0, 0.0, -0.0, -0.0, 0.0, 0.0, -0.0, 0.0, 0.0, -0.0, 0.0, 0.0, -0.0, -0.0, 0.0, 0.0, 0.0, 0.0, 0.0, -0.0, 0.0, 0.0, -0.0, -0.0, 0.0, 0.0, 0.0, 0.0, 0.0, -0.0, 0.0, 0.0, -0.0, -0.0, -0.0, -0.0, -0.0, 0.0, -0.0, -0.05, 0.0, 0.06, 0.0, -0.01, 2.36, -2.34, 0.0, 0.0, -0.07, 0.07, 0.07, -0.06, -0.04, 0.04, 0.0, -0.0, 0.04, -0.07, 2.39, -2.35, -0.0, -0.0, -0.07, 0.06, 0.06, -0.07, -0.05, 0.05, 0.0, -0.0, 0.06, -0.06, 2.38, -2.38, -0.0, -0.0, -0.06, 0.06, 0.06, -0.06, -0.05, 0.05, -0.0, -0.0, 0.05, -0.05, 2.38, -2.38, 0.0, 0.0, -0.06, 0.06, 0.06, -0.06, -0.05, 0.05, -0.0, -0.0, 0.05, -0.05, 2.38, -2.38, 0.0, 0.0, -0.06, 0.06, 0.06, -0.06, -0.05, 0.05, 0.0, 0.0, 0.05, -0.05, 2.39, -2.38, 0.0, -0.0, -0.06, 0.06, 0.06, -0.06, -0.05, 0.05, 0.0, 0.0, 0.05, -0.05, 2.32, -2.41, 0.0, 0.0, -0.06, 0.08, 0.07, -0.06, -0.0, -0.0, 0.04], "structure": {"cell_A": [[5.51, 0.0, 0.0], [0.0, 7.771, 0.0], [0.0, 0.0, 53.76]], "symbols": "O O La O Ga Ga O La O O O O La O Ga Ga O La O O O O La O Ga Ga O La O O O O La O Ga Ga O La O O O O La O Ga Ga O La O O O O La O Ga Ga O La O O O O La O Ga Ga O La O O O Al O Co Co Al Al O O O O O O Al Al O O Co Co Al Al O O O O O O Al Al O O Co Co Al Al O O O O O O Al Al O O Co Co Al Al O O O O O O Al Al O O Co Co Al Al O O O O O O Al Al O O Co Co Al Al O O O O O O Al Al O O Co Co Al Al O O O O O Al O", "substrate_atoms": 70, "positions_from_the_learned_potential_A": [[1.03, 3.97, 6.95], [1.03, 7.69, 6.95], [0.16, 1.94, 7.8], [3.16, 5.83, 7.81], [2.61, 7.7, 7.99], [2.61, 3.96, 8.0], [2.6, 1.94, 7.98], [0.06, 5.83, 8.02], [4.29, 3.67, 9.05], [4.29, 0.22, 9.06], [1.59, 4.15, 9.59], [1.59, 7.5, 9.59], [2.84, 1.94, 10.51], [5.15, 5.83, 10.66], [5.51, 7.76, 10.67], [5.51, 3.9, 10.67], [0.35, 1.94, 10.65], [2.75, 5.83, 10.86], [4.01, 3.6, 11.91], [4.01, 0.29, 11.91], [1.23, 4.17, 12.22], [1.23, 7.48, 12.22], [5.48, 1.94, 13.32], [3.14, 5.83, 13.39], [2.76, 0.0, 13.44], [2.76, 3.89, 13.44], [2.37, 1.94, 13.49], [0.03, 5.83, 13.56], [4.28, 3.6, 14.67], [4.28, 0.29, 14.67], [1.52, 4.17, 14.96], [1.52, 7.48, 14.96], [2.78, 1.94, 16.07], [5.13, 5.83, 16.14], [0.0, 0.0, 16.19], [0.0, 3.89, 16.19], [0.38, 1.94, 16.24], [2.73, 5.83, 16.31], [3.99, 3.6, 17.41], [3.99, 0.29, 17.41], [1.23, 4.17, 17.71], [1.23, 7.48, 17.71], [5.48, 1.94, 18.81], [3.14, 5.83, 18.88], [2.76, 0.0, 18.93], [2.76, 3.89, 18.93], [2.37, 1.94, 18.98], [0.03, 5.83, 19.05], [4.28, 3.6, 20.15], [4.27, 0.29, 20.17], [1.53, 4.14, 20.46], [1.53, 7.51, 20.49], [2.77, 1.96, 21.48], [5.12, 5.83, 21.51], [5.5, 7.72, 21.72], [0.01, 3.93, 21.72], [0.36, 1.93, 21.75], [2.73, 5.81, 21.78], [3.95, 3.6, 22.83], [3.94, 0.32, 22.91], [1.22, 4.19, 23.24], [1.1, 7.43, 23.34], [5.39, 1.91, 24.2], [3.24, 5.88, 24.3], [2.69, 7.69, 24.3], [2.84, 4.01, 24.35], [2.5, 1.92, 24.45], [0.02, 5.72, 25.16], [4.48, 3.63, 25.51], [5.0, 0.2, 26.03], [2.3, 3.53, 46.81], [2.27, 1.97, 46.19], [2.27, 0.17, 46.22], [2.27, 4.82, 45.43], [5.01, 3.0, 44.87], [1.0, 7.69, 44.86], [3.53, 7.68, 44.86], [3.56, 1.83, 44.93], [3.72, 5.95, 44.9], [0.81, 5.94, 44.91], [0.96, 1.84, 44.95], [2.26, 0.18, 43.58], [5.02, 7.74, 43.8], [5.02, 5.83, 43.62], [2.26, 2.01, 43.42], [2.26, 3.82, 43.36], [5.02, 4.01, 43.33], [5.02, 0.9, 42.07], [2.26, 6.84, 41.99], [3.63, 3.95, 42.07], [0.9, 3.95, 42.06], [0.71, 5.8, 42.05], [1.02, 2.06, 42.03], [3.5, 2.06, 42.03], [3.82, 5.8, 42.05], [5.02, 4.01, 40.79], [2.26, 3.85, 40.79], [2.26, 1.99, 40.59], [5.02, 5.88, 40.59], [5.02, 7.74, 40.4], [2.26, 0.13, 40.4], [2.26, 4.83, 39.13], [5.02, 3.04, 39.13], [0.89, 0.05, 39.13], [3.64, 0.05, 39.13], [3.48, 1.92, 39.13], [3.8, 5.94, 39.13], [0.72, 5.94, 39.13], [1.05, 1.93, 39.13], [2.26, 0.13, 37.86], [5.02, 7.74, 37.86], [5.02, 5.88, 37.66], [2.26, 1.99, 37.66], [2.26, 3.85, 37.47], [5.02, 4.01, 37.47], [5.02, 0.94, 36.2], [2.26, 6.92, 36.2], [3.64, 3.93, 36.2], [0.89, 3.93, 36.2], [0.72, 5.81, 36.2], [1.05, 2.05, 36.2], [3.48, 2.05, 36.2], [3.8, 5.81, 36.2], [5.02, 4.01, 34.93], [2.26, 3.85, 34.93], [2.26, 1.99, 34.73], [5.02, 5.88, 34.73], [5.02, 7.74, 34.54], [2.26, 0.13, 34.54], [2.26, 4.83, 33.27], [5.02, 3.04, 33.27], [0.89, 0.05, 33.27], [3.64, 0.05, 33.27], [3.48, 1.92, 33.27], [3.8, 5.94, 33.27], [0.72, 5.94, 33.27], [1.05, 1.93, 33.27], [2.26, 0.13, 32.0], [5.02, 7.74, 32.0], [5.02, 5.88, 31.8], [2.26, 1.99, 31.8], [2.26, 3.85, 31.61], [5.02, 4.01, 31.61], [5.02, 0.93, 30.34], [2.27, 6.92, 30.33], [3.64, 3.94, 30.34], [0.89, 3.94, 30.34], [0.73, 5.8, 30.34], [1.03, 2.06, 30.36], [3.49, 2.06, 30.37], [3.8, 5.8, 30.34], [5.03, 4.02, 29.05], [2.27, 3.82, 29.08], [2.26, 1.96, 28.95], [5.02, 5.88, 28.83], [5.01, 7.74, 28.69], [2.26, 0.14, 28.68], [2.32, 4.9, 27.5], [4.99, 3.15, 27.35], [0.84, 0.06, 27.42], [3.67, 7.77, 27.38], [3.5, 1.93, 27.51], [3.83, 5.96, 27.41], [0.78, 6.0, 27.45], [0.99, 1.92, 27.47], [2.25, 0.14, 26.14], [2.3, 2.13, 26.24], [1.79, 3.84, 25.92]], "relaxed_positions_A": [[1.03, 3.97, 6.95], [1.03, 7.69, 6.95], [0.16, 1.94, 7.8], [3.16, 5.83, 7.81], [2.61, 7.7, 7.99], [2.61, 3.96, 8.0], [2.6, 1.94, 7.98], [0.06, 5.83, 8.02], [4.29, 3.67, 9.05], [4.29, 0.22, 9.06], [1.59, 4.15, 9.59], [1.59, 7.5, 9.59], [2.84, 1.94, 10.51], [5.15, 5.83, 10.66], [5.51, 7.76, 10.67], [5.51, 3.9, 10.67], [0.35, 1.94, 10.65], [2.75, 5.83, 10.86], [4.01, 3.6, 11.91], [4.01, 0.29, 11.91], [1.23, 4.17, 12.22], [1.23, 7.48, 12.22], [5.48, 1.94, 13.32], [3.14, 5.83, 13.39], [2.76, 0.0, 13.44], [2.76, 3.89, 13.44], [2.37, 1.94, 13.49], [0.03, 5.83, 13.56], [4.28, 3.6, 14.67], [4.28, 0.29, 14.67], [1.52, 4.17, 14.96], [1.52, 7.48, 14.96], [2.78, 1.94, 16.07], [5.13, 5.83, 16.14], [0.0, 0.0, 16.19], [0.0, 3.89, 16.19], [0.38, 1.94, 16.24], [2.73, 5.83, 16.31], [3.99, 3.6, 17.41], [3.99, 0.29, 17.41], [1.23, 4.17, 17.71], [1.23, 7.48, 17.71], [5.48, 1.94, 18.81], [3.14, 5.83, 18.88], [2.76, 0.0, 18.93], [2.76, 3.89, 18.93], [2.37, 1.94, 18.98], [0.03, 5.83, 19.05], [4.29, 3.6, 20.14], [4.27, 0.3, 20.17], [1.53, 4.14, 20.46], [1.53, 7.5, 20.49], [2.77, 1.96, 21.49], [5.11, 5.83, 21.51], [5.5, 7.72, 21.71], [0.01, 3.93, 21.71], [0.36, 1.92, 21.74], [2.72, 5.81, 21.78], [3.95, 3.6, 22.82], [3.95, 0.32, 22.9], [1.21, 4.19, 23.23], [1.11, 7.43, 23.34], [5.4, 1.92, 24.19], [3.23, 5.88, 24.29], [2.7, 7.7, 24.3], [2.84, 4.0, 24.34], [2.49, 1.91, 24.44], [0.03, 5.71, 25.16], [4.46, 3.62, 25.49], [5.0, 0.19, 26.03], [2.3, 3.53, 46.84], [2.28, 1.98, 46.22], [2.27, 0.18, 46.25], [2.27, 4.82, 45.46], [5.02, 3.01, 44.91], [1.01, 7.69, 44.9], [3.53, 7.69, 44.89], [3.56, 1.83, 44.96], [3.73, 5.95, 44.94], [0.81, 5.95, 44.94], [0.97, 1.84, 44.98], [2.27, 0.18, 43.61], [5.03, 7.74, 43.84], [5.03, 5.83, 43.66], [2.27, 2.01, 43.46], [2.27, 3.82, 43.39], [5.03, 4.01, 43.36], [5.02, 0.91, 42.11], [2.27, 6.85, 42.03], [3.63, 3.95, 42.1], [0.91, 3.95, 42.1], [0.72, 5.8, 42.09], [1.03, 2.06, 42.06], [3.51, 2.06, 42.06], [3.82, 5.8, 42.09], [5.02, 4.01, 40.82], [2.27, 3.85, 40.82], [2.27, 1.99, 40.63], [5.03, 5.88, 40.63], [5.03, 7.74, 40.43], [2.27, 0.13, 40.43], [2.27, 4.83, 39.16], [5.02, 3.04, 39.16], [0.89, 0.05, 39.16], [3.65, 0.05, 39.16], [3.49, 1.93, 39.16], [3.81, 5.94, 39.16], [0.73, 5.94, 39.16], [1.06, 1.93, 39.16], [2.27, 0.13, 37.89], [5.03, 7.74, 37.89], [5.03, 5.88, 37.7], [2.27, 1.99, 37.7], [2.27, 3.85, 37.5], [5.03, 4.01, 37.5], [5.02, 0.94, 36.23], [2.27, 6.92, 36.23], [3.65, 3.93, 36.23], [0.89, 3.93, 36.23], [0.73, 5.81, 36.23], [1.06, 2.05, 36.23], [3.48, 2.06, 36.23], [3.81, 5.81, 36.23], [5.02, 4.01, 34.96], [2.27, 3.85, 34.96], [2.27, 1.99, 34.77], [5.03, 5.88, 34.77], [5.03, 7.74, 34.57], [2.27, 0.13, 34.57], [2.27, 4.83, 33.3], [5.02, 3.04, 33.3], [0.89, 0.05, 33.3], [3.65, 0.05, 33.3], [3.49, 1.93, 33.3], [3.81, 5.94, 33.3], [0.73, 5.94, 33.3], [1.06, 1.93, 33.3], [2.27, 0.13, 32.03], [5.03, 7.74, 32.03], [5.03, 5.88, 31.84], [2.27, 1.99, 31.84], [2.27, 3.85, 31.64], [5.03, 4.01, 31.64], [5.02, 0.91, 30.35], [2.27, 6.94, 30.34], [3.65, 3.94, 30.37], [0.89, 3.94, 30.37], [0.73, 5.81, 30.36], [1.04, 2.06, 30.39], [3.5, 2.06, 30.39], [3.81, 5.8, 30.36], [5.04, 4.02, 29.07], [2.27, 3.82, 29.11], [2.26, 1.97, 28.97], [5.03, 5.88, 28.85], [5.01, 7.74, 28.67], [2.26, 0.15, 28.67], [2.32, 4.87, 27.49], [4.98, 3.16, 27.34], [0.84, 0.07, 27.42], [3.67, 7.77, 27.38], [3.5, 1.94, 27.52], [3.83, 5.95, 27.43], [0.79, 6.0, 27.46], [0.99, 1.93, 27.48], [2.25, 0.15, 26.14], [2.29, 2.15, 26.24], [1.77, 3.85, 25.9]], "largest_force_eV_per_A": 0.028}, "notes_on_the_results": {"warnings": ["LaGaO₃'s bare levels, and so the dipole, are those of its partly filled plane, and may be far from a real surface's. So may the line-up, where the crystals hardly bond.", "Alone, the slab of CoAl₂O₄ has states deep in its gap, as a face that isn't fully reconstructed does. Its bare levels, the dipole and the work may therefore be far from a real surface's, and so may the line-up where the crystals hardly bond.", "The crystals have begun to react or mix, and the values include that. These atoms have lost at least half of their shortest bonds to their own crystal, and are bonded to the other: 1 O of LaGaO₃ (from Ga to Al)."]}, "run_times": ["structure search with the learned potential PET-MAD and D3 (168 atoms): 725 s on 16 vCPUs (AMD EPYC).", "r²SCAN+rVV10 potentials and edges of a bulk crystal in our DFT code, 2 runs (14 to 20 atoms): 6 to 10 s each on 16 vCPUs (AMD EPYC).", "HSE06 band edges of a bulk crystal in our DFT code (20 atoms): 12 s on 60 vCPUs (AMD EPYC).", "HSE06 band edges of a bulk crystal in our DFT code (14 atoms): 35 s on 16 vCPUs (AMD EPYC).", "r²SCAN+rVV10 relaxation of a slab in our DFT code, 5 runs (70 to 168 atoms): 42 to 776 s each on 16 vCPUs (AMD EPYC).", "r²SCAN+rVV10 single point of a slab in our DFT code, 2 runs (168 atoms): 424 s each on 60 vCPUs (Intel Xeon).", "r²SCAN+rVV10 single point of a slab in our DFT code, 3 runs (70 to 98 atoms): 34 to 198 s each on 16 vCPUs (AMD EPYC, Intel Xeon)."]}